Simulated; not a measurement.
{"property": "local vibrational modes of a defect", "host": "α-quartz SiO₂", "formula": "SiO2", "defect": "Al on a site of Si paired with B on a site of Si", "symbol": "Al_Si–B_Si", "charge": "-1", "space_group_of_the_host": "P3_221", "series": ["Local modes of B on a site of Si paired with another defect, in α-quartz SiO₂", "Local modes of Al_Si–B_Si in α-quartz SiO₂, by charge", "Local modes of Al_Si–B_Si(-1) across hosts"], "method": "Every value is calculated by DFT, and not measured, in the plane-wave PAW program VASP 6.6.1, and is in the meta-GGA r²SCAN unless it's under another method's name. The cell has 72 sites, on the lattice of r²SCAN in our DFT code, with one mean-value k-point, a cutoff of 500 eV and the PAW files Al, B_GW, O_GW_new and Si. Its charge has a uniform background, and its forces no correction for that. Each run began with a rough one in PBEsol, from neutral atoms, whose mismatch in charge can set off a BRMIX warning there. The form and spin that it starts from were the lowest at this charge in HSE06, in a search of many sites, shapes and spins in our DFT code, on an earlier build, in which this charge is stable for some Fermi levels. That leaves out states whose carrier spreads into the host's bands. Such a search misses a lower form in about 4% of cases. r²SCAN relaxed that start, and moved the light atom (B#1) by ±0.02 Å along three axes. The other force constants began as the perfect supercell's in r²SCAN, with guessed springs for new bonds. Those that a local mode needs were then calculated, by further moves along it, until at least 95% of it lay along calculated moves. That analysis is by our own code. To compare methods, the screened hybrid HSE06 and the GGAs PBEsol and RPBE were each set to relax the defect in that cell, and to move it there along the highest of those modes, up to three (only the highest of a degenerate set), allowing for a small change in their shape. All keep that one lattice. Each method's own would change its values. There is no dispersion term, spin–orbit coupling, temperature or zero-point expansion of the lattice.", "lab_check": "For modes of heavier atoms, r²SCAN passed a check against 45 measured lines in semiconductors, with none in an oxide. It found no mode for one. Its harmonic values of the rest were 2.0% off on average and 9% at worst, and its changes between defects in one host were 8% off, with the right sign in 269 of the 270 that were over 3%. HSE06 was about 2% off, and PBEsol and RPBE 3 to 4% too low. Over both H and heavier atoms, 45 isotope shifts were 4.6% off. Most of the measured lines were read in abstracts, reviews and tables, and no mode in a gap of the host's bands was among them.", "known_error": "In 95 defects in oxides, nitrides and other crystals with wide gaps, a cell of about twice this size changed local modes by 0.5% on average and 2.6% at most, but for one that relaxed otherwise. A 2×2×2 k-mesh changed those of about 120 defects by 0.2% on average and 3% at most. Harder PAW files at 950 eV changed 115 defects' modes by 0.5% on average and 7% at most. Moving every atom changed three defects' by at most 0.2%. A mode near a band's edge can count as local in one cell and not in another, and one can be missed if it's weakly localised, above all in a gap, or if it lies mostly on a displaced neighbour. Under 1,000 cm⁻¹ HSE06's values, which come from its forces, are now and then rough. ", "definitions": "A local mode here lies outside the perfect crystal's phonon bands (over 1% above their top, or in a gap and 2.5% clear of them), and has at least 30% of its kinetic energy on the light atoms and their neighbours. The defect's other atoms may have modes of their own, which are given apart, and only where they were calculated and lie over 2% above the bands. The point group is that of the atoms within about 3 Å of the defect, to 0.05 Å. Modes that it makes degenerate are given as one, at their mean, since the cell's shape and its k-points can split them, and can lower the point group too. Wavenumbers are harmonic unless they're called anharmonic, and are for each element's commonest isotope. Whether a mode shows in infrared absorption or Raman scattering isn't calculated. A light atom's force constants and own wavenumbers are with every other atom held, along its three principal axes, and aren't lines of a spectrum. Its quartiles are those of the wavenumbers among which its kinetic energy along that axis is shared once all atoms move. Inside the host's bands these are rough, since they rest mostly on the perfect crystal's force constants, and are no sharp lines. A small v is a vacancy.", "structure_in_r²SCAN": {"shape": "One Al lies on a 4-fold site of Si, with 4 O at 1.71 to 1.82 Å. One B lies on a 4-fold site of Si, with 4 O at 1.44 to 1.51 Å. Those two atoms are 3.10 Å apart.", "point_group": "C1", "atoms_Å": {"B#1": "0.000 0.000 0.000", "O#2": "-0.552 -1.240 0.470", "O#3": "1.295 -0.210 -0.604", "O#4": "-0.020 1.023 1.038", "O#5": "-0.861 0.625 -1.065", "Al#6": "-2.509 0.347 -1.786", "Si#7": "2.255 0.272 -1.788", "Si#8": "-1.460 -1.871 1.619"}, "largest_force_left_eV/Å": 0.01}, "electrons_in_r²SCAN": {"net_spin_μB": 1, "moments_in_the_atoms'_spheres_μB": {"O#3": 0.06, "O#4": 0.13, "O#5": 0.63}, "least_gap_within_one_spin_at_the_k_point_eV": 1.13, "energies_of_other_net_spins_above_it_unrelaxed_eV": {"3 μB": 6.89}}, "top_of_the_host's_phonon_bands_in_r²SCAN": "1226 cm⁻¹, from the force constants of a perfect cell of 144 sites. Those lack the long-range field of the longest longitudinal optical waves, which may lie higher, or in a gap. Without that field a gap among the optical bands can also close, and a mode in it then isn't listed.", "local_modes": [{"r²SCAN_wavenumber_cm⁻¹": 908, "degeneracy": 1, "lies": "in the gap between the host's phonon bands, from 861 to 1062 cm⁻¹, but so near them that the longest longitudinal optical waves, which the cell lacks, may reach it", "shares_of_its_kinetic_energy": {"B#1": 0.48, "Si#8": 0.21, "O#2": 0.07, "Si#7": 0.07, "O#3": 0.03}, "moves_for_a_longest_of_1": {"B#1": "0.48 0.80 -0.37", "O#2": "0.16 -0.04 -0.27", "O#3": "0.10 0.00 -0.20", "O#4": "0.01 0.04 0.10", "O#5": "0.04 -0.11 0.12", "Si#7": "-0.15 -0.05 0.18", "Si#8": "-0.24 -0.16 0.29"}, "changes_of_bonds_with_those_moves": {"B#1–O#2": 0.87, "B#1–O#3": -0.3, "B#1–O#4": -0.19, "B#1–O#5": -0.47}, "direction_of_B#1's_move": "68° from the c axis", "isotopes_in_r²SCAN": [{"change": "¹⁰B in place of ¹¹B at B#1", "wavenumber_cm⁻¹": 928, "shift_cm⁻¹": 19.6}, {"change": "³⁰Si in place of ²⁸Si at Si#8", "wavenumber_cm⁻¹": 902, "shift_cm⁻¹": -6.4}], "by_method_cm⁻¹": {"r²SCAN": 908, "HSE06": 937, "PBEsol": 854, "RPBE": 850}, "methods'_range_as_%_of_their_mean": 9.7}], "light_atoms_in_r²SCAN": [{"atom": "B#1", "neighbours_Å": {"O#2": 1.437, "O#3": 1.444, "O#4": 1.458, "O#5": 1.505}, "principal_axes": [{"axis": "0.62 0.70 -0.35", "force_constant_eV/Å²": 32.8, "own_wavenumber_cm⁻¹": 900, "quartiles_cm⁻¹": [910, 910, 1050]}, {"axis": "-0.52 0.70 0.49", "force_constant_eV/Å²": 25.6, "own_wavenumber_cm⁻¹": 795, "quartiles_cm⁻¹": [600, 840, 840]}, {"axis": "-0.59 0.12 -0.80", "force_constant_eV/Å²": 17.6, "own_wavenumber_cm⁻¹": 659, "quartiles_cm⁻¹": [600, 640, 760]}]}], "bonds_by_method_Å": {"mean from B#1 to O#2, O#3 and O#4": {"r²SCAN": 1.446, "HSE06": 1.434, "PBEsol": 1.46, "RPBE": 1.469}}, "host_crystal": {"primitive_cell_Å": ["4.9192 0.0000 0.0000", "-2.4596 4.2602 0.0000", "0.0000 0.0000 5.4160"], "supercell_matrices": {"72 sites": [[-1, -2, -1], [1, 2, -1], [2, 0, -1]]}}, "run_times": ["r²SCAN relaxation, force constants and local modes, in VASP, in the small cell (72 atoms): 4,620 s on 16 vCPUs (AMD EPYC).", "HSE06 relaxation and displacements, in VASP, in the small cell (72 atoms): 2,036 s on 32 vCPUs (AMD EPYC).", "PBEsol relaxation and displacements, in VASP, in the small cell (72 atoms): 871 s on 16 vCPUs (AMD EPYC).", "RPBE relaxation and displacements, in VASP, in the small cell (72 atoms): 1,073 s on 16 vCPUs (AMD EPYC).", "r²SCAN single point at another spin, in VASP, in the small cell (72 atoms): 180 s on 16 vCPUs (AMD EPYC)."]}